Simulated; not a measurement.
{"property": "segregation of a dopant, solute or vacancy to a planar fault", "host": "Cu", "host_structure": "fcc", "fault": "top of the slip by 1/6[1 1 -2] on (1 1 1)", "guest": "Hf on a site of Cu", "series": ["Guests on sites of Cu at the top of the slip by 1/6[1 1 -2] on (1 1 1) in fcc Cu"], "definition": "A segregation energy is that of the cell with the guest at a site, less that with it at the reference, 11.4 Å from the fault's middle. A negative one means that the fault binds the guest. The crystal has slipped by 0.53 of the vector, where its energy is highest, so a negative one lowers the barrier to slip.", "method": "r²SCAN, with plane waves and PAW, in a fixed periodic cell of 132 sites, in which the faults lie 23 Å apart and the guest 8.8 Å from its images. The learned potential PET-MAD, which knows no charge, relaxed 15 starts, with the guest or its neighbours pushed off each site. r²SCAN relaxed every atom, from each ideal site, keeping each start's symmetry, with each atomic plane's centre held sideways. The plane waves faded out smoothly about a cutoff of 450 eV, with Gaussian smearing of 0.2 eV, and energies are taken to zero width. It was relaxed on 4×4×1 k-points, and its energy is on 7×7×2. The DFT code's search for lower electronic states ran on each final structure, on the coarser mesh, and included magnetic ones. PBEsol and RPBE repeated the main sites as single points on r²SCAN's structures, at 360 and 360 eV. The structures were scaled by 0.997 for PBEsol and 1.027 for RPBE, which brings the pure host to that functional's own volume. There is no spin–orbit coupling, and no vibration or temperature. Neighbours are listed out to 3.08 Å, or to 1.22 times the nearest one's distance if that is more.", "known_errors": "These segregation energies haven't been checked against measurements. Wider or longer cells, or denser k-meshes, moved the energies of ten substitutional solutes in nonmagnetic elemental metals by 0.005 eV (5%) on average, and at most by 0.02. Larger cells weren't tried in compounds. A search with three times the starts and no symmetry changed one of 13 cases drawn at random, none of them an interstitial, by over 0.01 eV. That was Ni in TiN, by 0.06, which can leave its site in several directions. A metal's expansion is an estimate, corrected by the finer mesh's stress and a guessed stiffness, and can differ by 0.05 Å from its relaxed structure's.", "segregation_energy_on_the_site_nearest_the_fault's_middle_eV": {"r2SCAN": -0.12, "PBEsol": -0.126, "RPBE": -0.1}, "agreement": "The methods agree on the sign. They span 0.026, or 23% of their mean size.", "sites": [{"height_ang": -1.06, "segregation_energy_eV": {"r2SCAN": -0.12, "PBEsol": -0.126, "RPBE": -0.1}, "r2SCAN": {"without_the_guest": {"neighbours_ang": "2 Cu at 2.471, 9 Cu at 2.529, 1 Cu at 3.018, 1 Cu at 3.081", "bader_charge_e": 0.0}, "neighbours_ang": "2 Cu at 2.582, 2 Cu at 2.593, 2 Cu at 2.621, 2 Cu at 2.628, 2 Cu at 2.657, 1 Cu at 2.662, 1 Cu at 2.960, 1 Cu at 3.003", "move_off_the_site_ang": 0.06, "bader_charge_e": 1.56, "segregation_on_the_coarser_mesh_eV": -0.114}}, {"height_ang": -3.13, "segregation_energy_eV": {"r2SCAN": -0.034, "PBEsol": -0.034, "RPBE": -0.025}, "r2SCAN": {"without_the_guest": {"neighbours_ang": "12 Cu at 2.529", "bader_charge_e": 0.0}, "neighbours_ang": "6 Cu at 2.608, 2 Cu at 2.627, 1 Cu at 2.635, 3 Cu at 2.640", "move_off_the_site_ang": 0.03, "bader_charge_e": 1.55, "segregation_on_the_coarser_mesh_eV": -0.035}}, {"height_ang": -5.19, "segregation_energy_eV": {"r2SCAN": -0.005}, "r2SCAN": {"without_the_guest": {"neighbours_ang": "12 Cu at 2.528", "bader_charge_e": 0.0}, "neighbours_ang": "6 Cu at 2.607, 6 Cu at 2.630", "move_off_the_site_ang": 0.0, "bader_charge_e": 1.55, "segregation_on_the_coarser_mesh_eV": 0.01}}, {"height_ang": -9.32, "segregation_energy_eV": {"r2SCAN": -0.001}, "r2SCAN": {"without_the_guest": {"neighbours_ang": "12 Cu at 2.528", "bader_charge_e": 0.0}, "neighbours_ang": "6 Cu at 2.608, 6 Cu at 2.630", "move_off_the_site_ang": 0.0, "bader_charge_e": 1.55, "segregation_on_the_coarser_mesh_eV": 0.001}}, {"height_ang": -11.39, "role": "the reference", "stands_at_eV": 0.0, "r2SCAN": {"without_the_guest": {"neighbours_ang": "12 Cu at 2.528", "bader_charge_e": 0.0}, "neighbours_ang": "6 Cu at 2.607, 6 Cu at 2.630", "move_off_the_site_ang": 0.0, "bader_charge_e": 1.55}}], "change_in_the_fault's_energy_for_each_percent_of_those_sites_mJ_per_m2": {"about": "It's an estimate for dilute guests spread at random, with no segregation. One part sums the energies on the 6 atomic planes of Cu nearest the fault, and is uncertain by about 0.9, from the reference alone. The other is from the fault's own stress, as each per cent changes the lattice by +0.314%, taken as alike along all axes.", "r2SCAN": -6.6, "its_parts": {"from_the_sites": -9.2, "from_the_lattice": 2.6}}, "relaxation_volume_at_the_reference_from_the_cell's_pressure_r2SCAN_ang3": 10.8, "clean_fault_r2SCAN": {"energy_mJ_per_m2": 187, "expansion_along_the_normal_ang": 0.06, "volume_for_each_site_ang3": 11.46}, "perfect_crystal_r2SCAN": {"space_group": "Fm-3m (225)", "unstrained_cell_to_which_the_indices_refer": {"a_ang": 3.576, "b_ang": 3.576, "c_ang": 3.576, "alpha": 90.0, "beta": 90.0, "gamma": 90.0}, "bulk_modulus_at_fixed_shape_and_sites_GPa": 162}, "structures_r2SCAN": {"about": "The atoms are those nearest the guest, in Å from it, with z along the fault's normal.", "cell_ang": [[7.585, -4.379, 0.0], [0.0, 8.759, 0.0], [-0.594, -0.343, 22.775]], "at_a_height_of_-1.06_ang": ["Hf 0.000 0.000 0.000", "Cu -0.632 1.174 2.211", "Cu 0.701 -1.135 2.211", "Cu 1.306 -2.240 -0.030", "Cu -1.287 2.252 -0.030", "Cu 1.305 2.272 -0.080", "Cu 2.620 -0.006 -0.080", "Cu -1.333 -2.263 -0.074", "Cu -2.627 -0.022 -0.074", "Cu -0.005 1.500 -2.193", "Cu 1.296 -0.754 -2.193", "Cu -1.304 -0.753 -2.195", "Cu -1.841 -1.063 2.060", "Cu 1.901 1.097 2.049", "Cu 0.001 -2.893 -2.121", "Cu -2.505 1.447 -2.121", "Cu 2.504 1.445 -2.138", "Cu -0.584 -3.258 2.076", "Cu -3.114 1.123 2.076", "Cu 3.190 -1.079 2.075", "Cu 0.660 3.302 2.075", "Cu -0.603 -0.348 4.183", "Cu 3.778 2.181 -0.071", "Cu -1.877 3.334 2.096", "Cu 1.948 -3.293 2.096", "Cu -0.001 -4.371 -0.059", "Cu -3.786 2.184 -0.059", "Cu -1.259 3.668 -2.138", "Cu 2.547 -2.925 -2.138", "Cu 3.811 -0.749 -2.151"], "at_the_reference": ["Hf 0.000 0.000 0.000", "Cu 1.304 2.258 0.000", "Cu 2.607 0.000 0.000", "Cu -1.304 -2.258 0.000", "Cu -2.607 0.000 0.000", "Cu 1.304 -2.258 0.000", "Cu -1.304 2.258 0.000", "Cu -1.308 -0.755 -2.152", "Cu 1.308 0.755 2.152", "Cu -1.309 0.756 2.152", "Cu -0.001 1.511 -2.152", "Cu 0.001 -1.511 2.152", "Cu 1.309 -0.756 -2.152", "Cu -2.508 -1.448 2.071", "Cu 2.508 1.448 -2.071", "Cu 2.508 -1.448 2.071", "Cu 0.000 -2.896 -2.071", "Cu 0.000 2.896 2.071", "Cu -2.508 1.448 -2.071", "Cu 3.793 2.190 0.000", "Cu 0.000 4.379 0.000", "Cu 3.793 -2.190 0.000", "Cu 3.811 -0.744 -2.085", "Cu -1.261 -3.672 2.085", "Cu 1.261 3.672 -2.085", "Cu -3.811 0.744 2.085", "Cu -2.550 2.929 2.085", "Cu -1.261 3.673 -2.085", "Cu 1.261 -3.673 2.085", "Cu 2.550 -2.929 -2.085"]}, "run_times": ["r²SCAN relaxation of the perfect crystal, in the DFT code (1 atoms): 12 s on 8 vCPUs (AMD EPYC).", "r²SCAN single points of the perfect crystal, in the DFT code (11 atoms): 170 s on 8 vCPUs (AMD EPYC).", "r²SCAN relaxations and single points along a slip, in the DFT code, 2 runs (11 atoms): 108 to 1,056 s each on 16 vCPUs (AMD EPYC).", "a search of a guest's sites and forms on the learned potential PET-MAD (132 atoms): 43 s on 16 vCPUs (Intel Xeon).", "r²SCAN runs of the wide cell without a guest, in the DFT code, 2 runs (132 atoms): 108 to 477 s each on 16 vCPUs (AMD EPYC).", "r²SCAN relaxation and single point of a guest at one site, in the DFT code, 5 runs (132 atoms): 868 to 1,283 s each on 16 vCPUs (AMD EPYC).", "PBEsol search for the perfect crystal's volume, in the DFT code (1 atoms): 4 s on 8 vCPUs (AMD EPYC).", "PBEsol single points on r²SCAN's structures, in the DFT code, 3 runs (132 atoms): 370 to 544 s each on 16 vCPUs (AMD EPYC).", "RPBE search for the perfect crystal's volume, in the DFT code (1 atoms): 6 s on 8 vCPUs (AMD EPYC).", "RPBE single points on r²SCAN's structures, in the DFT code, 3 runs (132 atoms): 302 to 530 s each on 16 vCPUs (AMD EPYC)."]}